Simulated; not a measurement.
{"material": "P4₂/nmc HfO₂(100) on F-43m ZnTe(110)", "family": "junctions of semiconductors and insulators", "design": {"substrate": "ZnTe", "film": "HfO2 P4_2/nmc", "fit": 1}, "method": "One abrupt interface between two stoichiometric slabs in vacuum, at 0 K, with the film strained to the substrate. Indices are on the axes of each space group's standard setting. Each crystal was relaxed beforehand in r²SCAN+rVV10 in VASP. The learned potential PET-MAD ranked its faces and endings, and with D3 chose the arrangement, and but for magnetic metals and some other magnets set the film's thinning and inner displacements and each slab's far face, which DFT holds as they are. r²SCAN+rVV10 in our DFT code (PAW, 480 eV, dipole correction) relaxed up to 6 Å on each side of the interface, and the same atoms of each slab alone, for up to three pairs of endings. The values are those of the pair with the highest work of separation less the cost of its two cuts, which is the potential's less what the bare slabs gain in DFT. Band edges are those of the unstrained bulk crystals in HSE06, plus any spin–orbit shift from r²SCAN in VASP, lined up by the atoms' potentials in each slab's middle, and followed to the interface along any field there.", "check_against_measurements": {"summary": "The valence offsets were compared with published measurements on 103 pairs, whatever face was measured, and the conduction offsets on 40, many of them derived from measured gaps. They were 0.91 and 0.93 eV off (root mean square). Half of the valence offsets were within 0.38 eV, but 19 missed by over 1 eV, and the worst by 3.9 eV. Sorted afterwards, those with a face that is said to be made neutral by a partly filled plane, or with a warning of a field, did no better than predicting no change, and those with a gap of over 6 eV were about 1.2 eV off. The work and the dipole are unchecked. About a fifth of the library was added after this comparison: most of its magnets, ordered alloys and semimetals, every crystal of over 24 atoms, and those with Pr, Nd or a noble gas.", "properties": {"valence offset": {"bar": "missed, with a mean error in a change of 0.92 eV, against a bar of 0.35 and 1.76 for predicting no change", "least_change_taken_as_resolved": "0.95 eV"}, "conduction offset": {"bar": "missed, with a mean error in a change of 0.70 eV, against a bar of 0.35 and 1.42 for predicting no change", "least_change_taken_as_resolved": "0.95 eV"}}}, "known_limit": "Our DFT code often warns that a k-mesh, which is shifted off Γ, lacks the crystal's symmetry. For 107 bulk crystals with that warning, the HSE06 gaps were within 0.1 eV of VASP's. Its effect on the slabs is untested.", "warnings": ["Nothing tests how far the two crystals would react in time, or whether this interface could be grown. Other faces, endings or oxygen contents can give very different values."], "caution": "Some of these results are doubtful; see the notes after them.", "substrate": {"formula": "ZnTe", "space_group": "F-43m", "lattice_lengths_A": [6.085, 6.085, 6.085], "face": "(110)", "cells_in_the_ending": 1, "outer_planes_before_relaxing": "ZnTe, ZnTe at 2.2 Å", "on_the_relaxed_bare_face": "each element's outermost atom lies at a depth of 0.0 Å for Te and 0.7 Å for Zn", "hse06_gap_eV": 2.03, "r2scan_rvv10_gap_without_spin_orbit_coupling_eV": 1.83, "spin_orbit_coupling_included": true, "bare_ionisation_energy_eV": 5.37, "bare_electron_affinity_eV": 3.34}, "film": {"formula": "HfO2", "space_group": "P4_2/nmc", "lattice_lengths_A": [3.564, 3.564, 5.152], "face": "(100)", "cells_in_the_ending": 1, "outer_planes_before_relaxing": "HfO₂, HfO₂ at 1.8 Å", "on_the_relaxed_bare_face": "each element's outermost atom lies at a depth of 0.0 Å for O and 0.3 Å for Hf", "note": "The lattice lengths are the unstrained crystal's, and the bare levels the strained film's.", "hse06_gap_eV": 6.3, "r2scan_rvv10_gap_without_spin_orbit_coupling_eV": 5.16, "spin_orbit_coupling_included": true, "bare_ionisation_energy_eV": 6.97, "bare_electron_affinity_eV": 0.67}, "fit": "3 cells of HfO₂(100) on 2 of ZnTe(110), with [011] along [001], in 52.4 Å² and 135 atoms; the film is strained by −1.4% and −3.6% in the plane and +1.7% along its normal", "values": {"valence_offset_eV": -3.26, "conduction_offset_eV": 1.01, "work_of_separation_J_per_m2": 0.71, "shortest_distance_across_A": 1.85, "interface_dipole_eV": -1.66, "alignment": "straddling (type I), with the lower conduction edge in ZnTe and the higher valence edge in ZnTe"}, "standard_errors": {}, "definitions": {"valence_offset_eV": "The film's valence edge less the substrate's.", "conduction_offset_eV": "The film's conduction edge less the substrate's.", "work_of_separation_J_per_m2": "The energy to part the interface into two relaxed slabs, with the film still strained.", "shortest_distance_across_A": "The shortest distance between an atom of the substrate and one of the film.", "interface_dipole_eV": "How far joining raises the film's levels against the substrate's, from where a common vacuum level puts them."}, "search": ["the learned potential PET-MAD, with D3's dispersion, relaxed 32 placings, and has a work of separation of 0.80 J/m² for this one", "ZnTe ends, before relaxing and in one cell of its face, in ZnTe, ZnTe at 2.2 Å", "HfO₂ ends, before relaxing and in one cell of its face, in HfO₂, HfO₂ at 1.8 Å"], "other_endings": [], "bonding": "shortest distance across 1.85 Å (O–Zn, the film's atom first); contacts within 1.17 times their covalent radii and 0.7 Å of both atoms' shortest: O–Zn 1.9 per nm² at 1.85 Å, Hf–Te 3.8 per nm² at 3.15–3.18 Å", "structure": {"cell_A": [[0.0, 6.085, 0.0], [-8.606, 0.0, 0.0], [0.0, 0.0, 51.84]], "symbols": "Zn Te Zn Te Zn Te Zn Te Zn Te Zn Te Zn Te Zn Te Zn Te Zn Te Zn Te Zn Te Zn Te Zn Te Zn Te Zn Te Zn Te Zn Te Hf O O Hf O O Hf O O Hf O O Hf O O Hf O O Hf O O Hf O O Hf O O Hf O O Hf O O Hf O O Hf O O Hf O O Hf O O Hf O O Hf O O Hf O O Hf O O Hf O O Hf O O Hf O O Hf O O Hf O O Hf O O Hf O O Hf O O Hf O O Hf O O Hf O O Hf O O Hf O O Hf O O", "substrate_atoms": 36, "positions_from_the_learned_potential_A": [[-4.31, 5.62, 7.35], [-2.15, 4.4, 6.62], [-2.15, 3.06, 8.88], [-4.31, 1.53, 8.99], [-4.3, 6.07, 11.13], [-2.15, 4.55, 11.09], [-2.15, 3.04, 13.25], [-4.3, 1.52, 13.25], [-4.3, 0.0, 15.41], [-2.15, 4.56, 15.41], [-2.15, 3.04, 17.56], [-4.3, 1.52, 17.56], [-4.28, 6.05, 19.66], [-2.14, 4.52, 19.76], [-2.17, 3.01, 22.01], [-4.29, 1.49, 21.75], [-4.4, 6.02, 23.88], [-2.22, 4.56, 24.21], [-0.01, 5.62, 7.35], [-6.46, 4.4, 6.62], [-6.46, 3.06, 8.88], [-0.0, 1.53, 8.99], [-8.61, 6.07, 11.13], [-6.45, 4.55, 11.09], [-6.45, 3.04, 13.25], [0.0, 1.52, 13.25], [0.0, 0.0, 15.41], [-6.45, 4.56, 15.41], [-6.45, 3.04, 17.56], [0.0, 1.52, 17.56], [-0.01, 6.07, 19.7], [-6.45, 4.56, 19.71], [-6.39, 3.01, 21.87], [-8.59, 1.54, 21.83], [-0.01, 5.63, 23.46], [-6.46, 4.4, 24.07], [-1.39, 5.35, 44.89], [-3.48, 5.43, 45.22], [-2.09, 1.31, 45.15], [-4.24, 4.36, 43.54], [-2.13, 4.3, 43.32], [-0.69, 0.25, 43.29], [-1.19, 5.63, 41.36], [-3.21, 5.83, 41.38], [-1.76, 1.78, 41.5], [-4.05, 4.63, 39.64], [-1.99, 4.5, 39.64], [-0.57, 0.42, 39.64], [-1.17, 5.66, 37.83], [-3.22, 5.8, 37.83], [-1.78, 1.75, 37.83], [-4.05, 4.63, 36.02], [-1.99, 4.5, 36.02], [-0.57, 0.42, 36.02], [-1.17, 5.66, 34.2], [-3.22, 5.8, 34.2], [-1.78, 1.75, 34.2], [-4.05, 4.63, 32.39], [-1.99, 4.5, 32.39], [-0.57, 0.42, 32.39], [-1.13, 5.69, 30.63], [-3.24, 5.75, 30.5], [-1.75, 1.72, 30.56], [-4.13, 4.54, 28.83], [-2.09, 4.52, 28.42], [-0.49, 0.38, 28.76], [-1.03, 5.48, 27.01], [-4.21, 1.31, 25.08], [-2.11, 1.19, 27.02], [-4.26, 1.29, 44.89], [-6.35, 1.37, 45.22], [-4.96, 3.34, 45.15], [-7.11, 0.31, 43.54], [-5.0, 0.24, 43.32], [-3.56, 2.28, 43.29], [-4.06, 1.57, 41.36], [-6.07, 1.77, 41.38], [-4.63, 3.81, 41.5], [-6.92, 0.58, 39.64], [-4.86, 0.44, 39.64], [-3.44, 2.45, 39.64], [-4.04, 1.6, 37.83], [-6.09, 1.74, 37.83], [-4.64, 3.78, 37.83], [-6.92, 0.58, 36.02], [-4.86, 0.44, 36.02], [-3.44, 2.45, 36.02], [-4.04, 1.6, 34.2], [-6.09, 1.74, 34.2], [-4.64, 3.78, 34.2], [-6.92, 0.58, 32.39], [-4.86, 0.44, 32.39], [-3.44, 2.45, 32.39], [-3.99, 1.6, 30.61], [-6.04, 1.68, 30.43], [-4.7, 3.75, 30.63], [-6.89, 0.59, 28.65], [-4.74, 0.35, 28.39], [-3.42, 2.5, 28.84], [-4.23, 1.78, 26.89], [-6.3, 1.73, 26.98], [-4.73, 3.79, 26.99], [-7.13, 3.32, 44.89], [-0.61, 3.4, 45.22], [-7.83, 5.37, 45.15], [-1.37, 2.33, 43.54], [-7.87, 2.27, 43.32], [-6.43, 4.31, 43.29], [-6.93, 3.6, 41.36], [-0.34, 3.8, 41.38], [-7.5, 5.84, 41.5], [-1.18, 2.61, 39.64], [-7.73, 2.47, 39.64], [-6.31, 4.48, 39.64], [-6.91, 3.63, 37.83], [-0.36, 3.77, 37.83], [-7.51, 5.81, 37.83], [-1.18, 2.61, 36.02], [-7.73, 2.47, 36.02], [-6.31, 4.48, 36.02], [-6.91, 3.63, 34.2], [-0.36, 3.77, 34.2], [-7.51, 5.81, 34.2], [-1.18, 2.61, 32.39], [-7.73, 2.47, 32.39], [-6.31, 4.48, 32.39], [-6.99, 3.61, 30.61], [-0.43, 3.8, 30.58], [-7.53, 5.82, 30.61], [-1.3, 2.42, 28.5], [-7.79, 2.5, 28.84], [-6.34, 4.53, 28.85], [-6.97, 3.61, 27.15], [-0.41, 3.45, 26.88], [-7.65, 5.62, 26.92]], "relaxed_positions_A": [[-4.31, 5.62, 7.35], [-2.15, 4.4, 6.62], [-2.15, 3.06, 8.88], [-4.31, 1.53, 8.99], [-4.3, 6.07, 11.13], [-2.15, 4.55, 11.09], [-2.15, 3.04, 13.25], [-4.3, 1.52, 13.25], [-4.3, 0.0, 15.41], [-2.15, 4.56, 15.41], [-2.15, 3.04, 17.56], [-4.3, 1.52, 17.56], [-4.28, 6.04, 19.65], [-2.13, 4.52, 19.77], [-2.17, 3.0, 21.98], [-4.28, 1.48, 21.76], [-4.34, 6.01, 23.86], [-2.18, 4.54, 24.24], [-0.01, 5.62, 7.35], [-6.46, 4.4, 6.62], [-6.46, 3.06, 8.88], [-0.0, 1.53, 8.99], [-8.61, 6.07, 11.13], [-6.45, 4.55, 11.09], [-6.45, 3.04, 13.25], [0.0, 1.52, 13.25], [0.0, 0.0, 15.41], [-6.45, 4.56, 15.41], [-6.45, 3.04, 17.56], [0.0, 1.52, 17.56], [-0.01, 6.07, 19.68], [-6.45, 4.55, 19.73], [-6.39, 3.0, 21.88], [-8.59, 1.53, 21.84], [0.04, 5.64, 23.48], [-6.43, 4.38, 24.11], [-1.41, 5.36, 44.92], [-3.5, 5.45, 45.24], [-2.11, 1.32, 45.17], [-4.26, 4.38, 43.56], [-2.15, 4.32, 43.34], [-0.71, 0.26, 43.32], [-1.21, 5.65, 41.38], [-3.23, 5.84, 41.4], [-1.78, 1.8, 41.52], [-4.07, 4.65, 39.66], [-2.01, 4.51, 39.66], [-0.59, 0.44, 39.66], [-1.19, 5.67, 37.85], [-3.24, 5.81, 37.85], [-1.8, 1.77, 37.85], [-4.07, 4.65, 36.04], [-2.01, 4.51, 36.04], [-0.59, 0.44, 36.04], [-1.19, 5.67, 34.23], [-3.24, 5.81, 34.23], [-1.8, 1.77, 34.23], [-4.07, 4.65, 32.42], [-2.01, 4.51, 32.42], [-0.59, 0.44, 32.42], [-1.15, 5.71, 30.63], [-3.26, 5.77, 30.54], [-1.76, 1.75, 30.58], [-4.15, 4.56, 28.85], [-2.1, 4.55, 28.46], [-0.5, 0.4, 28.77], [-1.05, 5.49, 27.02], [-4.25, 1.26, 25.13], [-2.13, 1.2, 27.04], [-4.28, 1.31, 44.92], [-6.37, 1.39, 45.24], [-4.98, 3.35, 45.17], [-7.13, 0.32, 43.56], [-5.02, 0.26, 43.34], [-3.58, 2.29, 43.32], [-4.08, 1.59, 41.38], [-6.09, 1.79, 41.4], [-4.65, 3.83, 41.52], [-6.94, 0.59, 39.66], [-4.88, 0.46, 39.66], [-3.46, 2.47, 39.66], [-4.06, 1.62, 37.85], [-6.11, 1.75, 37.85], [-4.66, 3.8, 37.85], [-6.94, 0.59, 36.04], [-4.88, 0.46, 36.04], [-3.46, 2.47, 36.04], [-4.06, 1.62, 34.23], [-6.11, 1.75, 34.23], [-4.66, 3.8, 34.23], [-6.94, 0.59, 32.42], [-4.88, 0.46, 32.42], [-3.46, 2.47, 32.42], [-4.01, 1.61, 30.62], [-6.05, 1.71, 30.47], [-4.72, 3.78, 30.65], [-6.92, 0.61, 28.67], [-4.76, 0.38, 28.44], [-3.43, 2.52, 28.87], [-4.25, 1.8, 26.9], [-6.32, 1.76, 27.03], [-4.74, 3.82, 27.01], [-7.15, 3.33, 44.92], [-0.63, 3.42, 45.24], [-7.85, 5.38, 45.17], [-1.39, 2.35, 43.56], [-7.89, 2.29, 43.34], [-6.45, 4.32, 43.32], [-6.95, 3.62, 41.38], [-0.36, 3.81, 41.4], [-7.52, 5.86, 41.52], [-1.2, 2.62, 39.66], [-7.75, 2.48, 39.66], [-6.33, 4.5, 39.66], [-6.93, 3.65, 37.85], [-0.38, 3.78, 37.85], [-7.53, 5.82, 37.85], [-1.2, 2.62, 36.04], [-7.75, 2.48, 36.04], [-6.33, 4.5, 36.04], [-6.93, 3.65, 34.23], [-0.38, 3.78, 34.23], [-7.53, 5.82, 34.23], [-1.2, 2.62, 32.42], [-7.75, 2.48, 32.42], [-6.33, 4.5, 32.42], [-7.01, 3.63, 30.62], [-0.44, 3.83, 30.63], [-7.54, 5.85, 30.63], [-1.32, 2.44, 28.51], [-7.82, 2.52, 28.88], [-6.35, 4.55, 28.87], [-6.98, 3.64, 27.15], [-0.42, 3.48, 26.91], [-7.67, 5.65, 26.93]], "largest_force_eV_per_A": 0.046}, "notes_on_the_results": {"warnings": ["The joined cell has rearranged, moving an atom of O in HfO₂ by 2.6 Å, and another search could end elsewhere.", "The crystals have begun to react or mix, and the values include that. These atoms have lost at least half of their shortest bonds to their own crystal, and are bonded to the other: 1 O of HfO₂ (from Hf to Zn)."]}, "run_times": ["structure search with the learned potential PET-MAD and D3 (135 atoms): 374 s on 16 vCPUs (AMD EPYC).", "r²SCAN+rVV10 potentials and edges of a bulk crystal in our DFT code, 2 runs (2 to 6 atoms): 4 s each on 16 vCPUs (AMD EPYC).", "HSE06 band edges of a bulk crystal in our DFT code, 2 runs (2 to 6 atoms): 7 to 26 s each on 16 vCPUs (AMD EPYC, Intel Xeon).", "r²SCAN+rVV10 relaxation of a slab in our DFT code, 3 runs (36 to 135 atoms): 26 to 999 s each on 16 vCPUs (AMD EPYC).", "r²SCAN+rVV10 single point of a slab in our DFT code, 3 runs (36 to 135 atoms): 30 to 429 s each on 16 vCPUs (AMD EPYC, Intel Xeon)."]}